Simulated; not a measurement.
{"formula": "K2RaTa2O7", "space_group": "I4/mmm", "property": "band gap", "method": {"name": "HSE06, without phonons or spin–orbit coupling, but for the values that name the coupling", "program": "dft", "known_error": "In our tests on 25 oxides of early transition metals to which it gave 2 to 4 eV, HSE06 missed the measured gap, mostly an edge of absorption, by 0.4 eV on average, and was usually too wide."}, "notes": ["The change that spin–orbit coupling makes to the gap is from HSE06 made self-consistent with it.", "Coordinates of k are in the reciprocal axes of the conventional cell.", "The remaining notes are on the crystal's structure and ground state.", "Nearly all the compounds of Ra from which the hull is built are copies of like elements' compounds, so a missing competing phase is likelier than usual."], "structure": {"cell": {"a": 4.031, "c": 22.099}, "sites": [["K", "4e", 0, 0, 0.1932], ["Ra", "2a", 0, 0, 0], ["Ta", "4e", 0, 0, 0.3993], ["O", "2b", 0, 0, 0.5], ["O", "4e", 0, 0, 0.3163], ["O", "8g", 0, 0.5, 0.094]], "relaxed_in": "r²SCAN", "starting_structure": "a guess, made by putting other elements into another crystal's structure, with its cell estimated from like compounds, by learned potentials and a fit to DFT's volumes"}, "values": {"band_gap_eV": 3.43, "gap_type": "indirect", "valence_top_at": "zone-boundary point k = (0.5, 0.5, 0)", "conduction_bottom_at": "Γ", "least_direct_gap_eV": 3.7, "least_direct_gap_at": "Γ", "band_gap_with_spin_orbit_eV": 3.23, "least_direct_gap_with_spin_orbit_eV": 3.47}, "ground_state": {"method": "r²SCAN", "program": "dft", "energy_above_hull_meV_per_atom": 0, "band_gap_eV": 2.43, "band_gap_with_spin_orbit_eV": 2.26, "magnetic_order": "none"}, "run_times": {"this_property": ["HSE06 single point with band energies, 2 runs (12 atoms): 10 s (25 k-points, bands at 1 k-point) and 17 s (49 k-points, bands at 4 k-points) on 16 vCPUs (Intel Xeon).", "HSE06+SOC single point with band energies (12 atoms, 25 k-points, bands at 1 k-point): 88 s on 32 vCPUs (Intel Xeon).", "Together these used 54 vCPU-minutes."]}}